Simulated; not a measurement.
{"property": "local vibrational modes of a defect", "host": "α-Al₂O₃", "formula": "Al2O3", "defect": "an interstitial O", "symbol": "O_i", "charge": "-2", "space_group_of_the_host": "R-3c", "series": ["Local modes of an interstitial atom in α-Al₂O₃", "Local modes of O_i in α-Al₂O₃, by charge", "Local modes of O_i(-2) across hosts"], "method": "Every value is calculated by DFT, and not measured, in the plane-wave PAW program VASP 6.6.1, and is in the meta-GGA r²SCAN unless it's under another method's name. The cell has 190 sites, on the lattice of r²SCAN in our DFT code, with one mean-value k-point, a cutoff of 500 eV and the PAW files Al and O_GW_new. Its charge has a uniform background, and its forces no correction for that. Each run began with a rough one in PBEsol, from neutral atoms, whose mismatch in charge can set off a BRMIX warning there. The form and spin that it starts from were the lowest at this charge in HSE06, in a search of many sites, shapes and spins in our DFT code, on an earlier build, in which this charge is stable for some Fermi levels. That leaves out states whose carrier spreads into the host's bands. Such a search misses a lower form in about 4% of cases. r²SCAN relaxed that start, and moved the light atom (O#1) by ±0.02 Å along three axes. The other force constants began as the perfect supercell's in r²SCAN, with guessed springs for new bonds. Those that a local mode needs were then calculated, by further moves along it, until at least 95% of it lay along calculated moves. That analysis is by our own code. To compare methods, r²SCAN, the screened hybrid HSE06 and the GGAs PBEsol and RPBE were each set to relax the defect in a cell of 80 sites with one k-point, and to move it there along the highest of those modes, up to three (only the highest of a degenerate set), allowing for a small change in their shape. All keep that one lattice. Each method's own would change its values. There is no dispersion term, spin–orbit coupling, temperature or zero-point expansion of the lattice.", "lab_check": "For modes of heavier atoms, r²SCAN passed a check against 45 measured lines in semiconductors, with none in an oxide. It found no mode for one. Its harmonic values of the rest were 2.0% off on average and 9% at worst, and its changes between defects in one host were 8% off, with the right sign in 269 of the 270 that were over 3%. HSE06 was about 2% off, and PBEsol and RPBE 3 to 4% too low. Over both H and heavier atoms, 45 isotope shifts were 4.6% off. Most of the measured lines were read in abstracts, reviews and tables, and no mode in a gap of the host's bands was among them.", "known_error": "Most defects' modes in such crystals differ by under 3% between this cell and a smaller one. But among those for which the smaller was given up, as here, they differed by up to 15%, and no cell larger than this one was tried. Harder PAW files at 950 eV changed 115 defects' modes by 0.5% on average and 7% at most. Moving every atom changed three defects' by at most 0.2%. A mode near a band's edge can count as local in one cell and not in another, and one can be missed if it's weakly localised, above all in a gap, or if it lies mostly on a displaced neighbour. Under 1,000 cm⁻¹ HSE06's values, which come from its forces, are now and then rough. ", "definitions": "A local mode here lies outside the perfect crystal's phonon bands (over 1% above their top, or in a gap and 2.5% clear of them), and has at least 30% of its kinetic energy on the light atoms and their neighbours. The defect's other atoms may have modes of their own, which are given apart, and only where they were calculated and lie over 2% above the bands. The point group is that of the atoms within about 3 Å of the defect, to 0.05 Å. Modes that it makes degenerate are given as one, at their mean, since the cell's shape and its k-points can split them, and can lower the point group too. Wavenumbers are harmonic unless they're called anharmonic, and are for each element's commonest isotope. Whether a mode shows in infrared absorption or Raman scattering isn't calculated. A light atom's force constants and own wavenumbers are with every other atom held, along its three principal axes, and aren't lines of a spectrum. Its quartiles are those of the wavenumbers among which its kinetic energy along that axis is shared once all atoms move. Inside the host's bands these are rough, since they rest mostly on the perfect crystal's force constants, and are no sharp lines. A small v is a vacancy.", "notes": ["A smaller cell, of 80 sites, was tried first and given up. A light atom's bond came out 2.2% off the search's."], "structure_in_r²SCAN": {"shape": "One O lies between the sites, with 4 Al at 1.86 to 1.95 Å and 4 O at 2.15 to 2.43 Å. One O lies between the sites, with 4 Al at 1.86 to 1.95 Å and 4 O at 2.15 to 2.42 Å. A 4-fold site of O is empty, 1.12 Å from the O and 1.11 Å from the O. Those two atoms are 2.15 Å apart.", "point_group": "C2", "atoms_Å": {"O#1": "0.000 0.000 0.000", "Al#2": "-0.552 -0.740 1.615", "Al#3": "1.747 0.455 -0.474", "Al#4": "-0.550 1.798 0.259", "Al#5": "-0.518 -0.704 -1.743", "O#6": "0.000 1.058 1.875", "O#7": "1.261 -1.091 -1.413", "O#8": "-1.601 0.733 -1.446", "O#9": "1.257 2.154 3.291"}, "largest_force_left_eV/Å": 0.006}, "electrons_in_r²SCAN": {"net_spin_μB": 0, "least_gap_within_one_spin_at_the_k_point_eV": 6.15, "energies_of_other_net_spins_above_it_unrelaxed_with_80_sites_and_one_k_point_eV": {"2 μB": 6.95}}, "top_of_the_host's_phonon_bands_in_r²SCAN": "877 cm⁻¹, from the force constants of a perfect cell of 190 sites. Those lack the long-range field of the longest longitudinal optical waves, which may lie higher, or in a gap. Without that field a gap among the optical bands can also close, and a mode in it then isn't listed.", "local_modes": [{"r²SCAN_wavenumber_cm⁻¹": 982, "degeneracy": 1, "lies": "12% above the host's phonon bands", "shares_of_its_kinetic_energy": {"O#1": 0.24, "O#7": 0.23, "O#6": 0.22, "O#9": 0.2}, "moves_for_a_longest_of_1": {"O#1": "-0.37 0.41 0.83", "Al#2": "0.06 0.08 -0.04", "Al#3": "0.03 0.04 0.02", "Al#4": "0.06 -0.08 0.04", "O#6": "-0.34 -0.39 -0.82", "O#7": "0.45 -0.66 -0.59", "O#8": "-0.10 0.04 0.04", "O#9": "0.43 0.61 0.53"}, "changes_of_bonds_with_those_moves": {"O#1–Al#2": -0.75, "O#1–Al#3": 0.49, "O#1–Al#4": -0.7, "O#1–Al#5": 0.81, "O#1–O#6": -1.84, "O#1–O#7": 1.93, "O#1–O#8": 0.2}, "direction_of_O#1's_move": "33° from the c axis", "isotopes_in_r²SCAN": [{"change": "¹⁸O in place of ¹⁶O at O#1", "wavenumber_cm⁻¹": 972, "shift_cm⁻¹": -10.4}], "by_method_with_80_sites_and_one_k_point_cm⁻¹": {"r²SCAN": 980, "HSE06": 975, "PBEsol": 950, "RPBE": 961}, "methods'_range_as_%_of_their_mean": 3.0}, {"r²SCAN_wavenumber_cm⁻¹": 947, "degeneracy": 1, "lies": "8% above the host's phonon bands", "motion": "It's mostly a motion of other atoms, with under a tenth of its kinetic energy on O#1.", "shares_of_its_kinetic_energy": {"O#9": 0.34, "O#7": 0.31, "O#6": 0.09, "O#1": 0.07}, "moves_for_a_longest_of_1": {"O#1": "-0.27 0.15 0.32", "Al#2": "-0.01 -0.03 -0.08", "Al#3": "0.00 0.06 0.01", "Al#4": "0.01 -0.03 -0.09", "Al#5": "-0.05 0.05 0.01", "O#6": "0.29 0.17 0.38", "O#7": "0.44 -0.65 -0.56", "O#8": "-0.05 -0.02 0.04", "O#9": "-0.47 -0.67 -0.57"}, "changes_of_bonds_with_those_moves": {"O#1–Al#2": -0.35, "O#1–Al#3": 0.31, "O#1–Al#4": -0.3, "O#1–Al#5": 0.25, "O#1–O#7": 1.37}, "isotopes_in_r²SCAN": [{"change": "¹⁸O in place of ¹⁶O at O#1", "wavenumber_cm⁻¹": 942, "shift_cm⁻¹": -4.2}], "by_method_with_80_sites_and_one_k_point_cm⁻¹": {"r²SCAN": 951, "HSE06": 946, "PBEsol": 926, "RPBE": 936}, "methods'_range_as_%_of_their_mean": 2.6}], "light_atoms_in_r²SCAN": [{"atom": "O#1", "neighbours_Å": {"Al#2": 1.86, "Al#3": 1.867, "Al#4": 1.898, "Al#5": 1.95, "O#6": 2.154, "O#7": 2.186, "O#8": 2.278}, "principal_axes": [{"axis": "-0.36 0.34 0.87", "force_constant_eV/Å²": 34.1, "own_wavenumber_cm⁻¹": 761, "quartiles_cm⁻¹": [550, 810, 950]}, {"axis": "0.50 -0.72 0.48", "force_constant_eV/Å²": 20.6, "own_wavenumber_cm⁻¹": 592, "quartiles_cm⁻¹": [390, 560, 750]}, {"axis": "0.79 0.61 0.09", "force_constant_eV/Å²": 18.2, "own_wavenumber_cm⁻¹": 556, "quartiles_cm⁻¹": [360, 510, 700]}]}], "bonds_by_method_with_80_sites_and_one_k_point_Å": {"mean from O#1 to Al#2, Al#3 and Al#4": {"r²SCAN": 1.875, "HSE06": 1.874, "PBEsol": 1.88, "RPBE": 1.882}}, "host_crystal": {"primitive_cell_Å": ["-4.7596 0.0000 0.0000", "2.3798 -4.1219 0.0000", "-2.3798 1.3740 4.3321"], "supercell_matrices": {"190 sites": [[-2, -3, -1], [0, 2, -1], [3, 0, -1]], "80 sites": [[-2, -2, 0], [-2, 0, 0], [0, 0, -2]]}}, "run_times": ["r²SCAN relaxation, force constants and local modes, in VASP, in the small cell (81 atoms): 2,955 s on 16 vCPUs (Intel Xeon).", "r²SCAN relaxation, force constants and local modes, in VASP, in the main cell (191 atoms): 7,485 s on 16 vCPUs (AMD EPYC).", "r²SCAN relaxation and displacements, in VASP, in the small cell (81 atoms): 1,075 s on 16 vCPUs (AMD EPYC).", "HSE06 relaxation and displacements, in VASP, in the small cell (81 atoms): 1,634 s on 16 vCPUs (AMD EPYC).", "PBEsol relaxation and displacements, in VASP, in the small cell (81 atoms): 388 s on 16 vCPUs (AMD EPYC).", "RPBE relaxation and displacements, in VASP, in the small cell (81 atoms): 495 s on 16 vCPUs (AMD EPYC).", "r²SCAN single point at another spin, in VASP, in the small cell (81 atoms): 153 s on 16 vCPUs (AMD EPYC)."]}